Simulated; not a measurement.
{"formula": "Ba4SrTe5", "space_group": "R-3m", "property": "effective masses", "method": {"name": "r²SCAN+rVV10 without spin–orbit coupling or phonons, as the bare bands' conductivity masses, averaged over each edge's carriers at 300 K", "program": "The DFT code and BoltzTraP2 26.3.1", "known_error": "In our tests against HSE06 with spin–orbit coupling, r²SCAN's mean masses were 8% off for the electrons of 12 semiconductors and 13% off for the holes of nine, which were mostly too light."}, "notes": ["A carrier's mass is the harmonic mean over directions.", "The distance to the next band is the least at one k-point, among the states within 0.1 eV of the edge.", "Spin–orbit coupling on its heavy atoms can change the masses markedly.", "Coordinates of k are in the reciprocal axes of the conventional cell.", "The remaining notes are on the crystal's structure and ground state.", "The gap in r²SCAN+rVV10 is typically 20 to 30% too narrow, by our tests.", "With spin–orbit coupling a gap in r²SCAN+rVV10 is usually too narrow, so it needn't be nearer the real one than the gap without."], "caution": "The crystal's structure or ground state is in some doubt; see the notes after the results.", "values": {"electron_mass_mₑ": 0.39, "electron_masses_by_direction_mₑ": {"in the ab plane": 0.38, "along c": 0.4}, "electron_density_of_states_mass_mₑ": 0.97, "effective_density_of_conduction_states_at_300_K_per_cm3": 2.4e+19, "conduction_bottom_at": "zone-boundary point k = (0, 0.5, 1)", "distance_to_the_next_conduction_band_eV": 0.38, "hole_mass_mₑ": 0.73, "hole_masses_by_direction_mₑ": {"in the ab plane": 0.7, "along c": 0.8}, "hole_density_of_states_mass_mₑ": 1.2, "effective_density_of_valence_states_at_300_K_per_cm3": 3.2e+19, "valence_top_at": "Γ", "distance_to_the_next_valence_band_eV": 0.0}, "structure": {"cell": {"a": 4.91, "c": 60.21}, "sites": [["Ba", "6c", 0, 0, 0.2007], ["Ba", "6c", 0, 0, 0.398], ["Sr", "3a", 0, 0, 0], ["Te", "3b", 0, 0, 0.5], ["Te", "6c", 0, 0, 0.0987], ["Te", "6c", 0, 0, 0.3026]], "relaxed_in": "r²SCAN+rVV10", "starting_structure": "a guess, made by putting other elements into another crystal's structure, and relaxing or resizing it with learned potentials"}, "ground_state": {"method": "r²SCAN+rVV10", "program": "dft", "energy_above_hull_meV_per_atom": 5, "magnetic_order": "none"}, "notes_on_the_results": {"notes": ["The remaining notes are on the crystal's structure and ground state.", "Learned potentials relaxed some other structures of this formula and put them higher, and DFT didn't calculate them, so one may still be lower."]}, "run_times": {"this_property": ["r²SCAN+rVV10 single point with band energies (10 atoms, 25 k-points, bands at 21 k-points): 12 s on 4 vCPUs (AMD EPYC).", "r²SCAN+rVV10 single point with band energies, 5 runs (10 atoms, 25 k-points): from 17 s (bands at 132 k-points) to 25 s (bands at 320 k-points) on 16 vCPUs (AMD EPYC), summing to 1.8 min.", "BoltzTraP2, band interpolation and Boltzmann transport (10 atoms, 9 bands, 621 irreducible k-points): 18 s on 4 vCPUs (Intel Xeon).", "Together these used 31 vCPU-minutes."]}}